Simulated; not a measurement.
{"material": "amorphous Si₉₄La₆ oxide", "family": "silicate, aluminate and oxynitride glasses", "design": {"Al": 0, "Mg": 0, "Sr": 0, "La": 6, "Y": 0, "Sc": 0, "Ta": 0, "Ti": 0, "nitrogen": 0}, "nominal_atomic_percent": {"Si": 31.65, "La": 2.02, "O": 66.33}, "method": "One small cell of this glass, which a learned potential quenched from the melt. r²SCAN in the DFT code relaxed the atoms without spin, in a cell whose volume the potential had set, and HSE06 was run on the result. A gap lies between a cell's highest filled and lowest empty levels at Γ, so tail and defect states count. The formation energy is from the elements' crystals and O₂ and N₂ molecules, with no correction. The quench is many orders of magnitude faster than any real melt's, and the glass has no hydrogen or pores, so a deposited film may be denser or lighter. This composition may crystallise or unmix when it is really melted.", "check_against_measurements": "None of these values has been checked against measurements.", "atoms_in_the_cell": {"La": 2, "O": 53, "Si": 25}, "shows_crystalline_order": false, "formation_energy_ev_per_atom": -2.974, "r2scan_gap_ev": 5.062, "hse06_gap_ev": 6.344, "relaxation": {"converged": true, "steps": 7, "energy_change_ev": -0.099, "largest_force_left_ev_per_angstrom": 0.035}, "structure_from_the_learned_potential": {"cubic_cell_side_angstrom": 10.682, "positions_angstrom": {"La": [[4.052, 7.426, 3.521], [7.672, 9.153, 1.749]], "O": [[6.878, 7.211, 5.69], [1.142, 8.571, 0.287], [1.423, 3.649, 1.691], [0.257, 1.862, 3.304], [1.145, 0.493, 9.807], [5.535, 1.45, 7.731], [2.131, 3.451, 4.27], [8.458, 8.129, 8.12], [8.67, 9.801, 6.11], [7.839, 0.041, 8.468], [4.415, 5.28, 7.825], [3.811, 7.277, 1.395], [4.149, 1.561, 1.812], [5.654, 1.189, 3.883], [2.792, 1.554, 8.026], [5.429, 3.806, 9.901], [7.041, 5.219, 8.424], [9.599, 3.534, 5.979], [8.333, 5.451, 4.529], [6.719, 7.184, 3.088], [6.278, 9.234, 7.267], [5.264, 6.405, 10.016], [3.051, 10.237, 0.623], [3.972, 0.394, 5.868], [5.543, 9.288, 4.775], [2.773, 7.094, 9.607], [3.295, 4.916, 0.314], [2.123, 6.521, 6.932], [8.84, 0.269, 2.43], [0.015, 5.854, 5.664], [8.046, 2.427, 7.727], [2.009, 7.294, 4.426], [8.712, 6.367, 10.085], [5.575, 9.943, 1.466], [0.692, 10.633, 1.705], [8.958, 8.861, 10.627], [0.215, 8.358, 6.056], [7.949, 3.984, 10.625], [0.89, 5.733, 0.084], [10.443, 4.347, 3.569], [0.082, 7.488, 8.977], [4.651, 3.568, 3.583], [3.984, 2.939, 6.126], [3.836, 5.34, 5.254], [8.933, 8.054, 4.174], [6.352, 2.893, 1.705], [6.816, 1.676, 10.051], [0.129, 2.125, 7.95], [1.625, 3.192, 9.819], [4.4, 7.569, 6.364], [3.711, 10.147, 3.287], [9.555, 4.379, 8.513], [10.538, 10.16, 4.216]], "Si": [[7.88, 9.47, 7.491], [1.434, 1.841, 8.914], [1.107, 7.029, 5.72], [9.754, 4.784, 4.954], [10.362, 0.412, 2.882], [1.219, 7.209, 10.079], [3.612, 3.769, 4.811], [4.713, 10.679, 4.491], [4.153, 10.605, 1.707], [4.07, 1.583, 7.016], [5.245, 2.324, 2.731], [1.773, 4.352, 0.278], [1.455, 10.162, 0.386], [8.346, 4.978, 9.399], [9.789, 9.101, 5.15], [0.914, 3.308, 3.174], [6.603, 3.093, 0.11], [3.659, 6.143, 6.698], [5.532, 5.165, 9.003], [5.79, 8.311, 6.085], [3.798, 6.455, 0.036], [9.233, 7.782, 9.492], [7.004, 1.417, 8.461], [9.537, 3.071, 7.535], [7.719, 6.924, 4.313]]}}, "structure_relaxed_by_dft": {"cubic_cell_side_angstrom": 10.682, "positions_angstrom": {"La": [[4.072, 7.431, 3.456], [7.679, 9.227, 1.757]], "O": [[6.897, 7.253, 5.648], [1.13, 8.564, 0.274], [1.426, 3.656, 1.712], [0.357, 1.818, 3.356], [1.148, 0.484, 9.784], [5.539, 1.484, 7.742], [2.145, 3.521, 4.273], [8.451, 8.141, 8.13], [8.744, 9.79, 6.107], [7.862, 0.062, 8.431], [4.419, 5.242, 7.824], [3.788, 7.284, 1.354], [4.106, 1.586, 1.813], [5.59, 1.202, 3.895], [2.799, 1.608, 8.034], [5.439, 3.769, 9.896], [7.035, 5.207, 8.437], [9.567, 3.533, 6.003], [8.334, 5.463, 4.532], [6.76, 7.209, 3.042], [6.313, 9.274, 7.217], [5.246, 6.378, 10.007], [3.012, 10.239, 0.647], [3.974, 0.382, 5.914], [5.48, 9.283, 4.753], [2.747, 7.075, 9.589], [3.288, 4.91, 0.311], [2.148, 6.474, 6.897], [8.83, 0.317, 2.55], [0.038, 5.815, 5.633], [8.041, 2.48, 7.809], [2.034, 7.228, 4.374], [8.665, 6.381, 10.102], [5.525, 9.958, 1.528], [0.606, 10.645, 1.654], [8.97, 8.882, 10.629], [0.263, 8.309, 6.036], [7.943, 3.956, 10.61], [0.883, 5.732, 0.1], [10.395, 4.284, 3.569], [0.055, 7.464, 8.988], [4.653, 3.596, 3.544], [4.005, 2.927, 6.098], [3.9, 5.344, 5.246], [8.966, 8.057, 4.158], [6.35, 2.861, 1.704], [6.805, 1.63, 10.074], [0.12, 2.143, 7.957], [1.601, 3.186, 9.847], [4.431, 7.562, 6.401], [3.634, 10.191, 3.311], [9.569, 4.41, 8.532], [10.629, 10.107, 4.2]], "Si": [[7.915, 9.481, 7.465], [1.421, 1.85, 8.924], [1.143, 6.984, 5.681], [9.734, 4.763, 4.953], [10.377, 0.407, 2.916], [1.203, 7.199, 10.078], [3.64, 3.79, 4.795], [4.658, 0.005, 4.5], [4.104, 10.627, 1.732], [4.073, 1.596, 7.024], [5.22, 2.323, 2.724], [1.763, 4.351, 0.297], [1.419, 10.156, 0.377], [8.341, 4.983, 9.412], [9.843, 9.072, 5.133], [0.925, 3.299, 3.198], [6.609, 3.061, 0.115], [3.7, 6.132, 6.69], [5.531, 5.134, 9.009], [5.799, 8.334, 6.061], [3.778, 6.449, 0.011], [9.219, 7.79, 9.51], [7.009, 1.424, 8.477], [9.532, 3.1, 7.564], [7.739, 6.944, 4.276]]}}, "run_times": ["a learned potential's quench at 7 K/ps in LAMMPS, 4 melts to a run, 4 runs (401 atoms): 3,170 to 3,209 s each on 4 vCPUs (Intel Xeon).", "a learned potential's quench of 6 small cells in LAMMPS (80 atoms): 257 s on 4 vCPUs (Intel Xeon).", "r²SCAN relaxation, 6 runs (80 atoms): 21 to 40 s each on 16 vCPUs (AMD EPYC, Intel Xeon).", "r²SCAN single point, 6 runs (80 atoms): 5 to 11 s each on 16 vCPUs (AMD EPYC, Intel Xeon).", "HSE06 single point, 6 runs (80 atoms): 14 to 25 s each on 16 vCPUs (AMD EPYC)."]}